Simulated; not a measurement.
{"film": "amorphous InGaZnO₄ (cooled at 270 K/ps)", "defect": "one H in an oxygen vacancy", "series": "Single H atoms in oxygen vacancies in amorphous InGaZnO₄ (cooled at 270 K/ps), from site to site", "method": "Plane-wave PAW DFT in our DFT code, at the one k-point (¼, ¼, ¼) and at the film's own fixed lattice. r²SCAN found the structures, with the middle of a smooth cutoff at 330 eV in the searches and then at 540 eV. HSE06, DD-PBE0 and HISS are single points at those structures, at 510 eV. DD-PBE0 has 1/ε∞ = 0.279 of exact exchange, by the film's calculated ε∞, and HISS is a double range-separated hybrid. An even number of electrons was relaxed without spin, and then tested for a lower magnetic state in r²SCAN, but in the hybrids only at saddles with a narrow gap. \"HSE06, relaxed\" is no single point, but has each structure converged again in HSE06. At each charge DFT relaxed starting structures about the site, and for a full shell that stayed there a learned potential proposed more. The lowest form at the site was taken, which needn't be the lowest in the cell. Where hops were searched, it then settled, step by step, into any lower minimum that it reaches with its electrons kept, either over less than 0.2 eV or, if that minimum is no hop away, by a way no higher than its lowest hop. Values are for the settled form unless they say otherwise. Only forms with the H on metal were searched, and a hydroxyl beside trapped electrons may lie lower. Further electrons count as the defect's if a metal within 4.2 Å of the H has a good share of them, so their trap may be a new bond beside it. Some starts at −1 moved metals or an O by 1 to 3 Å to make room for one, and how fast such a form arises is unknown. The learned potential followed up only the first round of those starts, and only where that gave a new or lower form. A hop moves an O or H by over 1.5 Å to another site, or changes what an H is bonded to. It keeps any trapped electrons at every minimum and saddle on its way, and in r²SCAN has a barrier back of at least 0.15 eV. Its barrier is r²SCAN's highest saddle over the start, with no zero-point energy or correction for images. Where it has several, those within 0.1 eV of that one were tested too, and some lower ones, as where its prefactor is large. Its rate adds the waiting time over any of them that lengthens the wait by a quarter or more in some method. An untested one may still be the slowest. A rate is along that one way, and counts no time in any minimum but the start. A hop's end may fall further. A single hop may be undone, so these aren't the activation energies of diffusion. Climbing-image nudged elastic bands (NEBs) ran towards the likeliest neighbouring minima. A saddle was sought at each hump, and any that converged was relaxed down both sides, until saddles, or NEBs with no hump, joined the two ends, or a few rounds had run. The lowest hops found are given, with each sort of end in turn. Rates are from harmonic transition-state theory with quantum modes and no thermal expansion, times Skodje and Truhlar's tunnelling factor for a parabolic barrier. A prefactor is one saddle's rate divided by exp(−barrier/kT), so it includes the zero-point energy, which the barrier leaves out. Every method's rate has r²SCAN's prefactor, in which any other mode within 15 cm⁻¹ of zero counts as 15. The modes are the whole cell's, at the lower cutoff. Structures and charges are r²SCAN's. In, Ga and Zn count as bonded to O within 2.65, 2.35 and 2.5 Å, and to H within 2.45, 2.2 and 2.25. A bond to O is broken or made if it passes that by 0.15 Å on both sides. Coordinates are in Å from the O, the vacant site, the H or the middle of two H.", "film's_making": "The film is modelled by 8 cubic, periodic and stoichiometric cells of 168 atoms, with no surface and no hydrogen of their own. A learned potential cooled each from a melt, at 270 K/ps from 1,900 to 700 K, at no pressure. r²SCAN relaxed the cells to zero pressure, though a cube keeps a shear stress of about 1 GPa, and aged them: it put a vacancy (neutral, and +2) or a proton at each O, or a hydride beside each metal atom, relaxed, undid that and relaxed again, and kept any form that was over 0.04 eV lower with no O–O or metal–metal bond. A wider search can still find lower ones. A sputtered or ALD film isn't made so, and its structure may differ.", "known_errors": "At 34 sites r²SCAN's search was repeated with twice the effort and another seed. Of their 50 lowest barriers, 37 stayed within 0.05 eV. The rest moved by a median of 24%, and three several-fold, mostly as the defect began in another form. At the full cutoff and with opposite finite differences, 12 hops' r²SCAN prefactors moved by 0.08 of a decade (root mean square; 20%), but the harmonic approximation itself wasn't tested. Converged again in cells eight times as large, in r²SCAN at the lower cutoff, 61 barriers moved by 0.10 eV (root mean square; 12% of their mean), and most where the defect rearranges the film widely. Nine more had saddles whose filled level lay over r²SCAN's conduction edge or within 0.3 eV of it, and at least four of those ionised. Even with their electrons kept at the defect, the nine fell by 25% on average (17% in HSE06 at those structures), and two by over 75%. At the same structures, 31 r²SCAN barriers differed in VASP by 0.05 eV (root mean square; 6%). Against the RPA at the same structures, 36 barriers of defects with H were on average 12% lower in r²SCAN, and 7 to 8% in HSE06 and DD-PBE0, while HISS's scattered by 12%. For 24 of bare vacancies, the root mean square difference was 5% in HSE06 and DD-PBE0, 10% in r²SCAN and 14% in HISS.", "lab_check": "We found no measured barrier or rate that is known to be this defect's, so these values are unchecked. Models of films' anneals and transistors' drift that were built on like calculations have missed their tests against measurements.", "cell": {"atoms": "In24 Ga24 Zn24 O96", "side_Å": 12.91, "film's_density_g/cm³": 5.75}, "site": "cell 5, site 112 (In2Ga2), an O that was chosen at random, apart from its cell's others", "charges": [{"charge": "+1", "start": {"vacant_O_site_in_the_perfect_film": {"its_metals_(and_how_many_O_each_has)": "Ga at 1.92 Å (4 O), Ga at 1.92 Å (4 O), In at 2.20 Å (6 O), In at 2.38 Å (5 O)", "Bader_charge_e": -1.34, "electron's_potential_energy_over_the_mean_at_O_eV": -0.25}, "hydrogen_is": "H on metal", "hydrogen": [{"nearest_O_Å": 2.543, "its_metals": "Ga at 1.60 Å (3 O)", "Bader_charge_e": -0.45}]}, "search": "51 relaxations at neighbouring places, 21 NEBs and 23 saddles", "ionising": "It can give electrons to the conduction band, as it becomes a hydroxyl. In r²SCAN the lowest such way found has its top 1.23 eV over the start. That is only an upper bound, and has no rate, since the band lies well over its true edge at this k-point. That way is lower than any hop that was found at this charge, so in r²SCAN it would probably ionise first.", "hops": [{"hop": "H moves among the metals", "saddles_on_the_way": 3, "H_moves_Å": [4.8], "film's_change": {"furthest_move": "Ga by 1.00 Å", "move_over_0.5_Å": "2 Ga, 3 In, 10 O and 1 Zn", "bonds_broken": "2 In–O and 2 Zn–O", "bonds_made": "2 In–O, 3 Ga–O and 2 Zn–O"}, "saddle": {"its_unstable_mode_moves_most": "H", "hydrogen": [{"nearest_O_Å": 2.333, "its_metals": "Ga at 1.72 Å (4 O), Zn at 2.06 Å (4 O)", "Bader_charge_e": -0.45}], "atoms_within_3.5_Å_of_the_moving_H_xyz": "H 0.00 0.00 0.00; Ga -0.19 -0.74 -1.54; Zn 2.02 -0.31 0.26; O -1.55 -1.67 -0.51; O 0.96 0.69 -2.09; O 1.67 1.52 0.84; O 1.23 -1.93 -0.85; O -2.05 1.23 0.71; Ga -2.17 -0.58 1.20; In 0.98 2.38 -0.91; In -0.08 -2.99 0.54; O -1.22 -2.00 2.00", "imaginary_wavenumber_cm⁻¹": 206}, "end": {"hydrogen_is": "H on metal", "hydrogen": [{"nearest_O_Å": 2.561, "its_metals": "Zn at 1.64 Å (3 O), In at 2.00 Å (5 O)", "Bader_charge_e": -0.46}]}, "end_over_the_start_eV": {"r²SCAN": 1.03, "HSE06": 1.14, "DD-PBE0": 1.19, "HISS": 1.4, "HSE06, relaxed": 1.11}, "barrier_eV": {"r²SCAN": 1.66, "HSE06": 1.82, "DD-PBE0": 1.88, "HISS": 2.19, "HSE06, relaxed": 1.8}, "barrier's_range_across_methods": {"eV": 0.53, "percent_of_their_mean": 28}, "zero-point_change_eV": -0.11, "rates": {"100 °C": {"prefactor_THz": 860.0, "log10_of_the_rate_per_second": {"r²SCAN": -7.5, "HSE06": -9.6, "DD-PBE0": -10.5, "HISS": -14.6, "HSE06, relaxed": -9.3}, "range_in_decades": 7.1, "H's_rate_over_D's": 1.2}, "250 °C": {"prefactor_THz": 550.0, "log10_of_the_rate_per_second": {"r²SCAN": -1.3, "HSE06": -2.8, "DD-PBE0": -3.4, "HISS": -6.3, "HSE06, relaxed": -2.6}, "range_in_decades": 5.1, "H's_rate_over_D's": 1.2}, "400 °C": {"prefactor_THz": 450.0, "log10_of_the_rate_per_second": {"r²SCAN": 2.2, "HSE06": 1.0, "DD-PBE0": 0.6, "HISS": -1.7, "HSE06, relaxed": 1.2}, "range_in_decades": 3.9, "H's_rate_over_D's": 1.2}}}, {"hop": "from H on metal to a hydroxyl", "saddles_on_the_way": 2, "H_moves_Å": [1.61], "film's_change": {"furthest_move": "O by 1.73 Å", "move_over_0.5_Å": "12 O, 1 Ga, 2 Zn and 4 In", "bonds_broken": "3 In–O and 3 Zn–O", "bonds_made": "4 In–O, 2 Ga–O and 1 Zn–O"}, "saddle": {"its_unstable_mode_moves_most": "H", "hydrogen": [{"nearest_O_Å": 1.461, "its_metals": "Ga at 1.88 Å (4 O), In at 2.15 Å (4 O)", "Bader_charge_e": -0.05}], "atoms_within_3.5_Å_of_the_moving_H_xyz": "H 0.00 0.00 0.00; O 0.59 0.02 -1.33; Ga -1.05 1.05 -1.16; In -1.18 0.40 1.75; O -1.72 -0.54 -2.04; O -0.10 2.63 -1.09; Zn 2.36 0.75 -1.44; O 2.30 -1.23 1.25; O 2.36 1.71 0.34; Ga 0.79 2.87 0.62; O 0.60 1.93 2.34; O -2.95 -0.70 0.93; In -2.38 -2.01 -0.64; O 0.54 -3.11 -0.33; In 2.24 0.59 2.24; Ga 1.20 -2.70 1.31; Zn 0.12 -0.34 -3.27; O -2.87 1.63 -0.82", "imaginary_wavenumber_cm⁻¹": 1337}, "end": {"hydrogen_is": "a hydroxyl", "hydrogen": [{"nearest_O_Å": 0.97, "next_O_Å": 2.3, "between_those_O_Å": 3.27, "nearest_O's_metals": "Zn at 1.95 Å (4 O), Zn at 2.03 Å (5 O), Ga at 2.08 Å (4 O)", "Bader_charge_e": 0.58}], "trapped_electrons": {"of_the_highest_filled_level": "In with 4 O has 19% (and gains 0.71 e), Ga with 4 O has 15% (and gains 0.45 e)", "closest_of_those_metals": "In–Ga at 2.67 Å, against 3.11 in the perfect film"}}, "end_over_the_start_eV": {"r²SCAN": 0.09, "HSE06": 0.18, "DD-PBE0": 0.25, "HISS": 0.53}, "barrier_eV": {"r²SCAN": 1.99, "HSE06": 2.28, "DD-PBE0": 2.39, "HISS": 2.85}, "barrier's_range_across_methods": {"eV": 0.86, "percent_of_their_mean": 36}, "zero-point_change_eV": -0.19, "rates": {"100 °C": {"prefactor_THz": 500000.0, "log10_of_the_rate_per_second": {"r²SCAN": -9.2, "HSE06": -13.1, "DD-PBE0": -14.6, "HISS": -20.8}, "range_in_decades": 11.7, "H's_rate_over_D's": 4.9}, "250 °C": {"prefactor_THz": 86000.0, "log10_of_the_rate_per_second": {"r²SCAN": -2.2, "HSE06": -5.0, "DD-PBE0": -6.1, "HISS": -10.6}, "range_in_decades": 8.3, "H's_rate_over_D's": 2.4}, "400 °C": {"prefactor_THz": 45000.0, "log10_of_the_rate_per_second": {"r²SCAN": 1.8, "HSE06": -0.4, "DD-PBE0": -1.3, "HISS": -4.7}, "range_in_decades": 6.5, "H's_rate_over_D's": 1.9}}, "notes": ["At the saddle, relaxing in HSE06 led to another structure, with a move of 0.5 Å, so that has no value.", "At the end, relaxing in HSE06 led to another structure, with a move of 0.7 Å, so that has no value.", "Its prefactor is unusually large, as the modes are much softer at the saddle. The harmonic rate may be too high, or another of its saddles may limit it."]}, {"hop": "H moves among the metals", "saddles_on_the_way": 2, "H_moves_Å": [4.13], "film's_change": {"furthest_move": "Ga by 1.05 Å", "move_over_0.5_Å": "2 Ga, 2 In, 3 O and 1 Zn", "bonds_broken": "2 In–O and 1 Zn–O", "bonds_made": "2 In–O, 2 Ga–O and 1 Zn–O"}, "saddle": {"its_unstable_mode_moves_most": "H", "hydrogen": [{"nearest_O_Å": 2.099, "its_metals": "Ga at 1.56 Å (3 O), In at 1.96 Å (4 O)", "Bader_charge_e": -0.38}], "atoms_within_3.5_Å_of_the_moving_H_xyz": "H 0.00 0.00 0.00; Ga 1.16 0.31 -0.99; In -0.65 -1.85 -0.05; O -0.48 -0.96 1.81; O 1.46 1.56 0.45; O 0.31 -1.30 -1.87; O -1.43 1.73 -0.61; In 0.87 0.56 2.28; O -2.29 -1.12 -1.22; In -0.56 3.05 0.76; Ga -1.22 -0.75 -2.94; O 2.51 0.62 -2.08; In -3.30 0.71 -0.38; O -0.53 2.06 2.67", "imaginary_wavenumber_cm⁻¹": 183}, "end": {"hydrogen_is": "H on metal", "hydrogen": [{"nearest_O_Å": 2.455, "its_metals": "Ga at 1.57 Å (3 O), In at 2.38 Å (5 O)", "Bader_charge_e": -0.43}]}, "end_over_the_start_eV": {"r²SCAN": -0.01, "HSE06": 0.04, "DD-PBE0": 0.06, "HISS": 0.11, "HSE06, relaxed": 0.02}, "barrier_eV": {"r²SCAN": 2.14, "HSE06": 2.2, "DD-PBE0": 2.26, "HISS": 2.5, "HSE06, relaxed": 2.2}, "barrier's_range_across_methods": {"eV": 0.36, "percent_of_their_mean": 16}, "zero-point_change_eV": -0.03, "rates": {"100 °C": {"prefactor_THz": 34.0, "log10_of_the_rate_per_second": {"r²SCAN": -15.3, "HSE06": -16.2, "DD-PBE0": -16.9, "HISS": -20.2, "HSE06, relaxed": -16.1}, "range_in_decades": 4.9, "H's_rate_over_D's": 0.9}, "250 °C": {"prefactor_THz": 37.0, "log10_of_the_rate_per_second": {"r²SCAN": -7.0, "HSE06": -7.7, "DD-PBE0": -8.2, "HISS": -10.5, "HSE06, relaxed": -7.6}, "range_in_decades": 3.5, "H's_rate_over_D's": 1.0}, "400 °C": {"prefactor_THz": 39.0, "log10_of_the_rate_per_second": {"r²SCAN": -2.4, "HSE06": -2.9, "DD-PBE0": -3.3, "HISS": -5.1, "HSE06, relaxed": -2.9}, "range_in_decades": 2.7, "H's_rate_over_D's": 1.0}}}]}], "note_on_the_runs": "A run of rough relaxations has up to four, with the time of all and the steps of the longest.", "run_times": ["rough r²SCAN relaxations of a search, in our DFT code, 18 runs (168 atoms): 322 to 1,366 s each on 8 vCPUs (AMD EPYC, Intel Xeon).", "rough r²SCAN bands, with their saddles and descents, in our DFT code, 21 runs (168 atoms): 130 to 2,356 s each on 8 vCPUs (AMD EPYC, Intel Xeon).", "r²SCAN saddle search and single point, in our DFT code, 4 runs (168 atoms): 211 to 347 s each on 8 vCPUs (AMD EPYC, Intel Xeon).", "single points in HSE06, DD-PBE0, HISS, with the search for lower states, in our DFT code, 6 runs (168 atoms): 39 to 56 s each on one H200.", "HSE06 saddle search and single point, in our DFT code, 3 runs (168 atoms): 32 to 66 s each on one H200.", "r²SCAN relaxation and single point, in our DFT code, 3 runs (168 atoms): 249 to 383 s each on 8 vCPUs (AMD EPYC, Intel Xeon).", "HSE06 relaxation and single point, in our DFT code, 3 runs (168 atoms): 22 to 30 s each on one H200.", "the whole cell's rough r²SCAN force constants, by finite differences, in our DFT code, 3 runs (168 atoms): 189 to 236 s each on one H200.", "the whole cell's rough r²SCAN force constants, by finite differences, in our DFT code (168 atoms): 205 s on one H100."]}